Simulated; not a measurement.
{"series": "On fluorinated β-Ga₂O₃(010), with 11.6 F per nm², one Ga atom takes one NMe₃ after another", "what_changes": "their number", "about": "These values are gathered from the members' own records, and the series may have further members that aren't given here. A pair of members is compared in the methods that have both. The methods disagree on it if two put it in opposite orders, each by more than any stated margin, and it's otherwise too close to tell if one is within that margin. Signs are counted likewise. A percentage is null where the mean size is within the margin. Agreement between methods doesn't show that they're right.", "quantities": [{"quantity": "the energy of the whole removal from this site, in eV", "methods_and_checks": ["A model of a step in thermal atomic layer etching. Materials and reagents are varied systematically, so this pair needn't be a known or workable etch. Each value is the energy of its equation's right side less the left, so a large positive one is a very unfavourable step. What isn't in square brackets is a gas. Each gas is the one written molecule, though some would condense or form dimers, as those of Al and Ga do strongly. Plane-wave PAW DFT, with no zero-point terms. Learned potentials proposed the structures, r²SCAN+rVV10 converged them, and any other method is a single point on those. RPBE has no dispersion term, so can put a state that dispersion binds, as it does a large adsorbed molecule, far too high. This sort of step hasn't been checked against measurements on surfaces. With two or more ligands on the atom, one search alone can miss a far lower form. "], "members": [{"member": "1", "note": "[surface] + NMe₃ → [vacancy] + GaF₃(NMe₃). In r²SCAN+rVV10 the vacancy can heal by 1.2 eV. The whole face can rebuild to a lower form.", "r²SCAN+rVV10": 2.94, "HSE06-D3(BJ)": 2.47, "rev-vdW-DF2": 2.19, "RPBE": 0.86, "ωB97M-V": 2.94}, {"member": "2", "note": "[surface] + 2 NMe₃ → [vacancy] + GaF₃(NMe₃)₂. In r²SCAN+rVV10 the vacancy can heal by 1.2 eV. The whole face can rebuild to a lower form.", "r²SCAN+rVV10": 1.77, "HSE06-D3(BJ)": 1.5, "rev-vdW-DF2": 1.22, "RPBE": 0.44, "ωB97M-V": 1.83}], "agreement": {"margin": 0.03, "all methods but RPBE": {"on_each_member's_sign": {"agree": 2, "disagree": 0}, "on_each_pair's_order": {"agree": 1, "disagree": 0}}, "all methods": {"on_each_member's_sign": {"agree": 2, "disagree": 0}, "on_each_pair's_order": {"agree": 1, "disagree": 0}}, "HSE06-D3(BJ) against r²SCAN+rVV10": {"on_each_member's_sign": {"agree": 2, "disagree": 0}, "on_each_pair's_order": {"agree": 1, "disagree": 0}, "mean_difference": -0.37, "mean_absolute_difference_as_percent_of_the_mean_size": 15.7, "mean_absolute_difference_in_changes_between_members_as_percent_of_their_mean_size": 17.1}, "rev-vdW-DF2 against r²SCAN+rVV10": {"on_each_member's_sign": {"agree": 2, "disagree": 0}, "on_each_pair's_order": {"agree": 1, "disagree": 0}, "mean_difference": -0.65, "mean_absolute_difference_as_percent_of_the_mean_size": 27.6, "mean_absolute_difference_in_changes_between_members_as_percent_of_their_mean_size": 17.1}, "ωB97M-V against r²SCAN+rVV10": {"on_each_member's_sign": {"agree": 2, "disagree": 0}, "on_each_pair's_order": {"agree": 1, "disagree": 0}, "mean_difference": 0.03, "mean_absolute_difference_as_percent_of_the_mean_size": 1.3, "mean_absolute_difference_in_changes_between_members_as_percent_of_their_mean_size": 5.1}, "RPBE against r²SCAN+rVV10": {"on_each_member's_sign": {"agree": 2, "disagree": 0}, "on_each_pair's_order": {"agree": 1, "disagree": 0}, "mean_difference": -1.71, "mean_absolute_difference_as_percent_of_the_mean_size": 72.4, "mean_absolute_difference_in_changes_between_members_as_percent_of_their_mean_size": 64.1}}}]}